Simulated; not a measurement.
{"step": "HN(CH3)2* → CH3NHCH2* + H*", "face": "W(110)", "method": "r²SCAN+rVV10 single points in two plane-wave PAW programs, our DFT code and VASP 6.6.1 (at 600 eV, mostly on its GW or hard potentials, with real-space projectors and from a rough start in RPBE), on a saddle and the minima on its two sides, as rev-vdW-DF2 made them from a learned potential's path. They share the slab of 64 atoms, the k-mesh and the smearing. Both values are without spin, so that they can be compared. rev-vdW-DF2 found no moment at the saddle, though r²SCAN may have a lower, magnetic state. The minima needn't be the lowest states of the reactants and products, and a star marks what is adsorbed. This tests the programs, and says nothing of the functional's own error.", "bonded": {"before": "N to 1 W", "top": "N to 1 W; C to 1 W; H to 1 W", "after": "N to 1 W; C to 1 W; H to 3 W"}, "top_above_the_minimum_before_it_eV": {"our DFT code": 0.592, "VASP": 0.585, "difference": "0.007 eV, 1.2% of their mean size"}, "top_above_the_minimum_after_it_eV": {"our DFT code": 1.038, "VASP": 1.04, "difference": "0.002 eV, 0.2% of their mean size"}, "run_times": ["r²SCAN+rVV10 single point on a slab in our DFT code, with a search for lower electronic states, 3 runs (74 atoms): 190 to 809 s each on 16 vCPUs (AMD EPYC, Intel Xeon)."]}